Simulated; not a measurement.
{"series": "Core-level shifts of the host's atoms around a guest on a site of In next to Ti on a site of In in bixbyite In₂O₃", "what_changes": "the guest and the charge, and with them at times the shape or the kind of site", "about": "These values are gathered from the members' own records, and the series may have further members that aren't given here. A pair of members is compared in the methods that have both. The methods disagree on it if two put it in opposite orders, each by more than any stated margin, and it's otherwise too close to tell if one is within that margin. Signs are counted likewise. A percentage is null where the mean size is within the margin. Agreement between methods doesn't show that they're right.", "quantities": [{"quantity": "the O 1s shift of any O that is bonded to H, or else of the defect's own O, or else of the one whose bonds it changes most, or if our count of bonds finds none, of the one within 5.5 Å that has the largest initial-state shift, against its own site in the perfect crystal (or, if it's on none, the mean of the sites), in eV", "methods_and_checks": ["Each is a ΔSCF shift in VASP, with a whole core hole, on r²SCAN's structure in a cell of 160 sites, and is positive for a higher binding energy. A small v is a vacancy. This method missed its lab check: r²SCAN's shifts of hosts' atoms were a mean 56% off those measured for the same bonds at surfaces, at interfaces and in films, mostly too large at charged defects and too small at neutral ones, and its shifts of guests were 89% off. That of Si–H in silicon had the wrong sign, and no metal's line was checked."], "members": [{"member": "Ga_In–Ti_In(+1)", "note": "The O is on or near a site of its own, 1.9 Å from the nearest part of the defect, and has 1 Ti at 1.86 Å and 2 In at 2.21 to 2.26 Å. The site of In that holds Ga is of kind 2 of 2, which has 6 O at 2.13 to 2.23 Å in the perfect crystal. The site of In that holds Ti is of kind 2 of 2, which has 6 O at 2.13 to 2.23 Å in the perfect crystal.", "r²SCAN": 0.12, "HSE06": 0.12, "PBEsol": 0.1}, {"member": "Mg_In–Ti_In(0)", "note": "The O is on or near a site of its own, 2.1 Å from the nearest part of the defect, and has 1 Ti at 2.06 Å, 2 In at 2.13 to 2.20 Å and 1 Mg at 2.15 Å. The site of In that holds Mg is of kind 1 of 2, which has 6 O at 2.18 Å in the perfect crystal. The site of In that holds Ti is of kind 2 of 2, which has 6 O at 2.13 to 2.23 Å in the perfect crystal. Another O's initial-state shift in r²SCAN is the other way, +0.19 eV against this one's -0.29.", "r²SCAN": -0.23, "HSE06": -0.22, "PBEsol": -0.24}, {"member": "Si_In–Ti_In(+2)", "note": "The O is on or near a site of its own, 1.7 Å from the nearest part of the defect, and has 1 Si at 1.69 Å and 2 In at 2.33 to 2.47 Å. The site of In that holds Si is of kind 2 of 2, which has 6 O at 2.13 to 2.23 Å in the perfect crystal. The site of In that holds Ti is of kind 2 of 2, which has 6 O at 2.13 to 2.23 Å in the perfect crystal.", "r²SCAN": 1.16, "HSE06": 1.14, "PBEsol": 1.04}], "agreement": {"margin": 0.1, "all methods": {"on_each_member's_sign": {"agree": 2, "disagree": 0, "too_close_to_tell": 1}, "on_each_pair's_order": {"agree": 3, "disagree": 0}}, "HSE06 against r²SCAN": {"on_each_member's_sign": {"agree": 3, "disagree": 0}, "on_each_pair's_order": {"agree": 3, "disagree": 0}, "mean_difference": -0.00333, "mean_absolute_difference_as_percent_of_the_mean_size": 2.0, "mean_absolute_difference_in_changes_between_members_as_percent_of_their_mean_size": 2.2}, "PBEsol against r²SCAN": {"on_each_member's_sign": {"agree": 2, "disagree": 0, "too_close_to_tell": 1}, "on_each_pair's_order": {"agree": 3, "disagree": 0}, "mean_difference": -0.05, "mean_absolute_difference_as_percent_of_the_mean_size": 9.9, "mean_absolute_difference_in_changes_between_members_as_percent_of_their_mean_size": 7.9}}}]}